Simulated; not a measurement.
{"formula": "FrRb2Ag3As2", "space_group": "R-3m", "property": "band gap", "method": {"name": "HSE06, without phonons or spin–orbit coupling, but for the values that name the coupling", "program": "dft", "known_error": "In our tests on 80 compounds of Cu or Ag, HSE06 missed the measured gap by 0.35 eV on average, and was usually too narrow."}, "notes": ["HSE06's band edges were sought on its k-mesh, at points where the ground state's bands lie at or near their edges, and where its own levels pointed to a narrower gap. So a place that symmetry doesn't fix is usually taken from those bands, and is only rough.", "The change that spin–orbit coupling makes to the gap is from HSE06 made self-consistent with it.", "Coordinates of k are in the reciprocal axes of the conventional cell.", "The remaining notes are on the crystal's structure and ground state.", "Nearly all the compounds of Fr from which the hull is built are copies of like elements' compounds, so a missing competing phase is likelier than usual."], "structure": {"cell": {"a": 6.183, "c": 21.893}, "sites": [["Fr", "3a", 0, 0, 0], ["Rb", "6c", 0, 0, 0.4097], ["Ag", "9d", 0.5, 0, 0.5], ["As", "6c", 0, 0, 0.2495]], "relaxed_in": "r²SCAN+rVV10", "starting_structure": "a guess, made by putting other elements into another crystal's structure, with its cell estimated from like compounds, by learned potentials and a fit to DFT's volumes"}, "values": {"band_gap_eV": 1.78, "gap_type": "indirect, but nearly direct", "valence_top_at": "near k = (0.13, 0.44, 1)", "conduction_bottom_at": "zone-boundary point k = (0, 0, 1.5)", "least_direct_gap_eV": 1.81, "least_direct_gap_at": "zone-boundary point k = (0, 0, 1.5)", "band_gap_with_spin_orbit_eV": 1.7, "gap_type_with_spin_orbit": "direct, or nearly so", "least_direct_gap_with_spin_orbit_eV": 1.7}, "ground_state": {"method": "r²SCAN+rVV10", "program": "dft", "energy_above_hull_meV_per_atom": 0, "band_gap_eV": 1.44, "band_gap_with_spin_orbit_eV": 1.36, "magnetic_order": "none"}, "run_times": {"this_property": ["HSE06 single point with band energies (8 atoms, 108 k-points, bands at 4 k-points): 31 s on 32 vCPUs (Intel Xeon).", "HSE06 single point with band energies (8 atoms, 16 k-points, bands at 2 k-points): 14 s on 16 vCPUs (AMD EPYC).", "HSE06+SOC single point with band energies (8 atoms, 16 k-points, bands at 2 k-points): 2.4 min on 32 vCPUs (Intel Xeon).", "Together these used 98 vCPU-minutes."]}}